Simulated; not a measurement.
{"property": "how strain changes a point defect's energies", "host": "wurtzite AlN", "formula": "AlN", "defect": "C on a site of N paired with a vacancy of Al", "symbol": "C_N–v_Al", "method": "Plane-wave PAW DFT, in a supercell of 300 sites with one k-point at Γ, Gaussian smearing of 0.01 eV and no symmetry, at 0 K and without vibrations, dispersion or spin–orbit coupling. Each charge starts from its own lowest site, structure and spin, which a search of many sites, rebonded shapes and random moves had found in r²SCAN and HSE06, without strain and with an older build. HSE06 relaxed the atoms to 0.005 eV/Å without strain, and to 0.01 at each strain of the series. DD-r²SCAN and r²SCAN each moved the atoms again, without strain. Each method has its own lattice and elastic constants, and its cutoff's middle is 510 eV in HSE06, 570 eV in DD-r²SCAN and 570 eV in r²SCAN. DD-r²SCAN is a dielectric-dependent global hybrid on r²SCAN, whose 23.6% of exact exchange is the inverse of r²SCAN's optical permittivity. G₀W₀ gives only the slope of the host's gap, on r²SCAN's orbitals and lattice and among 6×6×2 k-points, and warned that its gap or screening isn't converged. Each relaxed cell was searched for lower electronic states, with an open shell's net spin held. A strained one starts from the unstrained structure and magnetic order, so another form may come lower under strain. Dipoles come from the stress less the perfect supercell's, averaged over the defect's own symmetry. Charged formation energies have Kumagai and Oba's correction, with r²SCAN's static permittivity and its slope in the strain. Their dipoles take the band edge's own slope, in place of the program's estimated offset.", "known_error": "Against measurements, and as a share of their mean size, HSE06 missed the volumes of 12 dopants in Si, Ge, GaAs and diamond by 20% on average, the pressure shifts of 16 levels in Si, Ge, GaAs and InP by 19%, and the traceless dipoles of 6 defects in Si and diamond by 26%, with every clear sign right. Most of those levels' shifts are largely the band's own. No other host was checked, and so no oxide or nitride.", "definitions": "Strain and stress are positive in tension. The conventional cell's a lies along x and its b in the plane of x and y, and tensors are listed as xx, yy, zz, yz, xz and xy. The elastic dipole is minus the formation energy's slope in the strain, with the atoms' chemical potentials fixed. The relaxation volume is that energy's slope in the pressure, where 1 Å³ is 6.24 meV/GPa. It's the crystal's change of volume at a fixed number of sites. An atom's listed neighbours are only its nearest, and may leave out bonds that are over about a tenth longer. So these volumes and the series leave out the new site that a vacancy's atom may take elsewhere, which its formation volume and enthalpy would include. A charged defect's values depend on where its electrons go, and have the Fermi level tied to the valence band's top unless they name the conduction band. Where a strain splits either edge, dipoles and slopes take its mean, while the series takes the highest valence state and the lowest conduction one. Under biaxial strain the crystal is a film on the named plane with a free face, and under uniaxial stress a bar along the named direction with free sides, both by linear elasticity. Slopes are for the printed orientation under each equivalent plane or direction. The series takes at each sign the one that lowers the energy most, as if the defect could turn. Each charge is oriented and turned by itself, so the difference of two charges' printed slopes needn't be a level's. The values hold only for the printed form and its copies under the host's symmetry. Any form on an unlike site or along an unlike bond (basal instead of along c, or the reverse) wasn't strained, though it can lie close in energy and have slopes of the other sign.", "notes": ["At the charge -3: In the search this pair lay above its separated parts at every Fermi level, so it isn't bound, and would last only while they can't move.", "By the search it can also take the charge -4, +2, +3, +4 and +5, at which it wasn't strained."], "host_crystal": {"space_group": "P6_3mc", "a_b_c_Å": {"HSE06": [3.105, 3.105, 4.968], "DD-r²SCAN": [3.094, 3.094, 4.951], "r²SCAN": [3.107, 3.107, 4.979]}, "volume_per_atom_Å3": {"HSE06": 10.37, "DD-r²SCAN": 10.26, "r²SCAN": 10.41}, "bulk_modulus_GPa": {"HSE06": 212, "DD-r²SCAN": 220, "r²SCAN": 210}, "elastic_constants_in_HSE06_GPa": {"C11": 406, "C12": 140, "C13": 110, "C33": 381, "C44": 123, "C66": 133}, "band_gap_eV": {"HSE06": 5.62, "DD-r²SCAN": 6.79, "r²SCAN": 4.91}, "gap_under_pressure_meV_per_GPa": {"HSE06": 43.7, "DD-r²SCAN": 43.8, "r²SCAN": 42.1, "G₀W₀": 47.5}, "dipole_to_add_per_unit_charge_for_the_conduction_band_in_HSE06_eV": [12.2, 12.2, 4.4, 0.0, 0.0, 0.0]}, "states": [{"charge": -2, "net_spin_μB": 0, "structure_in_HSE06": {"point_group_within_0.1_Å": "3m", "in_words": "One C has 3 Al at 1.93 Å, and lies on a site of N, which in the perfect crystal has 4 neighbours at a mean 1.89 Å. A site of Al, which in the perfect crystal has 4 neighbours at a mean 1.89 Å, is empty, with 1 C at 2.04 Å and 3 N at 2.07 Å from its middle.", "nearest_atoms_Å": ["C 0.00 0.00 1.02", "Al 0.00 -1.89 1.38", "Al 1.64 0.95 1.38", "Al -1.64 0.95 1.38", "N 0.00 -1.98 -1.60", "N 1.72 0.99 -1.60", "N -1.72 0.99 -1.60"]}, "Bader_charges_and_volumes_in_HSE06": "C -1.81 e and 19.0 Å³; the perfect host's Al +2.48 e and 3.7 Å³; the perfect host's N -2.48 e and 17.0 Å³", "elastic_dipole_eV": {"HSE06": [21.3, 21.3, -12.7, 0.0, 0.0, 0.0], "DD-r²SCAN": [21.9, 21.9, -12.5, 0.0, 0.0, 0.0], "r²SCAN": [20.9, 20.9, -13.4, 0.0, 0.0, 0.0]}, "relaxation_volume_Å3": {"HSE06": 6.4, "DD-r²SCAN": 6.5, "r²SCAN": 6.1}, "relaxation_volume_with_the_Fermi_level_at_the_conduction_band_Å3": {"HSE06": -7.6, "DD-r²SCAN": -7.6, "r²SCAN": -7.4}, "slopes_of_the_formation_energy": {"meV_per_%_of_biaxial_strain": {"(0 0 1)": {"HSE06": -500, "DD-r²SCAN": -508, "r²SCAN": -493}}, "meV_per_%_of_strain_under_uniaxial_stress": {"[1 0 0], [1 1 0], [0 1 0]": {"HSE06": -177, "DD-r²SCAN": -181, "r²SCAN": -176}}}}, {"charge": -3, "net_spin_μB": 1, "structure_in_HSE06": {"point_group_within_0.04_Å": "m", "in_words": "One C has 3 Al at 1.88 to 1.90 Å, and lies on a site of N, which in the perfect crystal has 4 neighbours at a mean 1.89 Å. A site of Al, which in the perfect crystal has 4 neighbours at a mean 1.89 Å, is empty, with 1 C at 1.99 Å, 2 N at 2.10 Å and 1 N at 2.34 Å from its middle. The host's other largest moves are N by 0.44 Å. The largest moments, in μB, are 0.62 on C.", "nearest_atoms_Å": ["C -0.82 -0.47 -0.30", "Al -0.69 -2.24 0.33", "Al -2.28 0.53 0.33", "Al -0.69 -0.40 -2.19", "N 2.55 -0.53 -0.35", "N 0.81 2.48 -0.35", "N 0.81 0.47 2.64"]}, "Bader_charges_and_volumes_in_HSE06": "C -2.31 e and 20.8 Å³", "elastic_dipole_eV": {"HSE06": [24.2, 26.7, -7.9, -0.5, -0.9, -2.1], "DD-r²SCAN": [24.9, 27.4, -8.2, -0.5, -0.9, -2.2], "r²SCAN": [23.4, 25.9, -8.8, -0.5, -0.9, -2.2]}, "relaxation_volume_Å3": {"HSE06": 9.7, "DD-r²SCAN": 9.6, "r²SCAN": 9.2}, "relaxation_volume_with_the_Fermi_level_at_the_conduction_band_Å3": {"HSE06": -11.2, "DD-r²SCAN": -11.5, "r²SCAN": -11.0}, "slopes_of_the_formation_energy": {"meV_per_%_of_biaxial_strain": {"(0 0 1)": {"HSE06": -555, "DD-r²SCAN": -569, "r²SCAN": -541}}, "meV_per_%_of_strain_under_uniaxial_stress": {"[1 0 0], [1 1 0]": {"HSE06": -181, "DD-r²SCAN": -186, "r²SCAN": -177}, "[0 1 0]": {"HSE06": -229, "DD-r²SCAN": -235, "r²SCAN": -225}}}}], "levels": [{"transition": "(-2/-3)", "notes": ["These charges' lowest forms are different centres, on unlike sites, along unlike axes or with their parts exchanged. So this level and its shifts hold only if the defect can move from one to the other."], "above_the_valence_band_eV": {"HSE06": 3.18, "DD-r²SCAN": 3.58, "r²SCAN": 2.66}, "growth_of_its_distance_from_the_valence_band_meV_per_GPa": {"HSE06": 21, "DD-r²SCAN": 19, "r²SCAN": 19}, "growth_of_its_distance_from_the_conduction_band_meV_per_GPa": {"HSE06": 23, "DD-r²SCAN": 24, "r²SCAN": 23}}], "agreement_of_the_methods": "Each of the defect's volumes and slopes has 3 methods. Of the 11 that aren't close to zero, they agree on every sign, and their range is a median 5% of the largest size. They agree on the order of the charges' volumes.", "series_in_HSE06": {"hydrostatic_pressure": {"volume_change_%": [-1.5, 0.0, 1.5], "pressure_GPa": [3.27, 0.0, -3.08], "band_gap_eV": [5.761, 5.623, 5.485], "charge_-2": {"change_in_formation_energy_meV": [117, 0, -135], "mean_distance_from_C_to_its_3_nearest_Al_Å": [1.92, 1.929, 1.937], "mean_distance_from_an_empty_site_of_Al_to_its_neighbours_Å": [2.026, 2.06, 2.092]}, "charge_-3": {"change_in_formation_energy_meV": [180, 0, -196], "mean_distance_from_C_to_its_3_nearest_Al_Å": [1.879, 1.885, 1.891], "mean_distance_from_an_empty_site_of_Al_to_its_neighbours_Å": [2.103, 2.133, 2.163]}, "(-2/-3)_between_different_centres_above_the_valence_band_eV": [3.242, 3.179, 3.118]}, "biaxial_strain_on_(0 0 1)": {"strain_%": [-2.0, -1.0, 0.0, 1.0, 2.0], "stress_GPa": [-10.51, -5.05, 0.0, 4.65, 8.92], "volume_change_per_unit_strain": 1.42, "band_gap_eV": [6.014, 5.84, 5.623, 5.405, 5.189], "rise_of_the_valence_top_beyond_its_mean_slope_meV": [28, -2, 0, -4, -15], "charge_-2": {"change_in_formation_energy_meV": [900, 494, 0, -500, -1004], "mean_distance_from_C_to_its_3_nearest_Al_Å": [1.904, 1.916, 1.929, 1.941, 1.954], "mean_distance_from_an_empty_site_of_Al_to_its_neighbours_Å": [2.017, 2.037, 2.06, 2.083, 2.105]}, "charge_-3": {"change_in_formation_energy_meV": [954, 549, 0, -562, -1132], "mean_distance_from_C_to_its_3_nearest_Al_Å": [1.871, 1.878, 1.885, 1.892, 1.9], "mean_distance_from_an_empty_site_of_Al_to_its_neighbours_Å": [2.062, 2.099, 2.133, 2.163, 2.191]}, "(-2/-3)_between_different_centres_above_the_valence_band_eV": [3.233, 3.234, 3.179, 3.117, 3.051]}, "uniaxial_stress_along_[1 0 0]_unless_another_is_named": {"strain_%": [-1.0, 0.0, 1.0], "stress_GPa": [-3.53, 0.0, 3.35], "volume_change_per_unit_strain": 0.51, "band_gap_eV": [5.698, 5.623, 5.544], "charge_-2": {"change_in_formation_energy_meV": [173, 0, -181], "mean_distance_from_C_to_its_3_nearest_Al_Å": [1.924, 1.929, 1.933], "mean_distance_from_an_empty_site_of_Al_to_its_neighbours_Å": [2.052, 2.06, 2.068]}, "charge_-3": {"direction": ["[1 0 0]", null, "[0 1 0]"], "change_in_formation_energy_meV": [176, 0, -235], "mean_distance_from_C_to_its_3_nearest_Al_Å": [1.883, 1.885, 1.889], "mean_distance_from_an_empty_site_of_Al_to_its_neighbours_Å": [2.122, 2.133, 2.144]}, "(-2/-3)_between_different_centres_above_the_valence_band_eV": [3.182, 3.179, 3.125]}}, "run_times": ["HSE06 relaxation and search for lower states of the perfect supercell, in the DFT code (300 atoms): 30 s on one H100.", "HSE06 relaxation and search for lower states, in the DFT code, 2 runs (299 atoms): 34 to 41 s each on one H200.", "HSE06 relaxations and searches for lower states under strain of the perfect supercell, in the DFT code, 4 runs (300 atoms): 50 to 97 s each on one H200.", "HSE06 relaxations and searches for lower states under strain, in the DFT code, 2 runs (299 atoms): 181 to 269 s each on one H200.", "DD-r²SCAN relaxation and search for lower states of the perfect supercell, in the DFT code (300 atoms): 43 s on one H200.", "DD-r²SCAN relaxation and search for lower states, in the DFT code (299 atoms): 123 s on one H200.", "DD-r²SCAN relaxation and search for lower states, in the DFT code (299 atoms): 50 s on one H100.", "r²SCAN relaxation and search for lower states of the perfect supercell, in the DFT code (300 atoms): 66 s on 16 vCPUs (AMD EPYC).", "r²SCAN relaxation and search for lower states, in the DFT code, 2 runs (299 atoms): 123 to 390 s each on 16 vCPUs (AMD EPYC)."]}